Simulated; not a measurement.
{"formula": "Rb4BeO3", "space_group": "P-1", "property": "orbital make-up of the electronic states", "method": {"name": "r²SCAN, with Löwdin's projections of the states", "program": "our DFT code", "known_error": "In our tests on 61 crystals, our DFT code and VASP agreed within 0.05 eV on a centre and 1 point on a share nine times in ten, but another choice of orbitals often changes a share by 10 to 60% of itself, and typically moves a centre by 0.1 eV, or by 0.3 for an early metal's d and 0.7 for a metal's p."}, "notes": ["Our DFT code projects the states on free atoms' orbitals, made orthogonal by Löwdin's method, and our own script averages over energy, so counts and shares are approximate.", "A shell's centre is the mean energy of the middle 80% of its filled states, over all its element's atoms, and its marks are the means around their 10% and 90% points. Its count includes its share of the bonds, so a formally empty shell has one too.", "What a shell has below the lowest energy that is counted, as in the 2s bands of N, O and F, is left out, so its count can be short.", "Energies are from the valence-band top, and states are counted down to −12 eV, or −17 for Rb 4p. A shell may have gaps between its marks, so its centre is a mean and needn't be a level. Weight in a distant band can pull a mark far out, and the centre too.", "The shares of the highest filled and the lowest empty state are means over any states that are degenerate with them. Those within 0.3 eV can differ, since a flatter band nearby can outweigh that state.", "These states are calculated without spin–orbit coupling, which would split Rb 4p.", "The remaining notes are on the crystal's structure and ground state.", "The gap in r²SCAN is typically 20 to 30% too narrow, by our tests."], "caution": "Some of these results are doubtful; see the notes after them.", "structure": {"cell": {"a": 6.551, "b": 6.576, "c": 8.703, "alpha": 71.66, "beta": 78.11, "gamma": 66.19}, "sites": [["Rb", "2i", 0.1395, 0.2931, 0.1394], ["Rb", "2i", 0.2551, 0.9679, 0.605], ["Rb", "2i", 0.2767, 0.5556, 0.4032], ["Rb", "2i", 0.3027, 0.8029, 0.0029], ["Be", "2i", 0.3095, 0.3052, 0.7669], ["O", "2i", 0.0761, 0.2756, 0.7985], ["O", "2i", 0.328, 0.5217, 0.7971], ["O", "2i", 0.4742, 0.8789, 0.2987]], "relaxed_in": "r²SCAN", "starting_structure": "a guess, made by putting other elements into another crystal's structure, and relaxing or resizing it with learned potentials"}, "values": {"filled_shells": {"Rb 4p": {"electrons_per_atom": 5.9, "centre_eV": -10.92, "lower_mark_eV": -11.6, "upper_mark_eV": -10.3}, "O 2p": {"electrons_per_atom": 5.3, "centre_eV": -1.12, "lower_mark_eV": -2.4, "upper_mark_eV": -0.2}}, "shares_within_0.3_eV_of_the_valence_band_top_percent": {"O 2p": 94, "the rest": 6}, "shares_within_0.3_eV_of_the_conduction_band_bottom_percent": {"O 2p": 4, "the rest": 96}, "shares_of_the_highest_filled_state_percent": {"O 2p": 95, "the rest": 5}, "shares_of_the_lowest_empty_state_percent": {"O 2p": 2, "the rest": 98}}, "ground_state": {"method": "r²SCAN", "program": "our DFT code", "energy_above_hull_meV_per_atom": 0, "magnetic_order": "none"}, "notes_on_the_results": {"notes": ["The highest energy at which Rb 4p holds most of the states is −10.13 eV, and the next band begins 7.45 eV above that.", "The rest of the states lies in shells that aren't named, such as most elements' outer s, or in no orbital, as between the atoms. At the conduction-band bottom it is so large that the named shells are a poor description. Most metals' empty p shells aren't projected on, so their neighbours' counts and shares take in part of that weight."]}, "run_times": {"this_property": ["Our DFT code, r²SCAN single point with density of states (16 atoms, 75 k-points, 700-point k-mesh for the density of states): 37 s on 16 vCPUs (AMD EPYC)."]}}